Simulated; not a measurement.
{"formula": "SrY2Si6", "space_group": "P6/mmm", "property": "plasma frequency and Fermi velocity", "method": {"name": "r²SCAN", "program": "The DFT code and BoltzTraP2 26.3.1", "known_error": "In our tests on 28 metals, its plasma frequencies missed the measured ones by 13% in the median and were mostly too high, most of all in the magnets Fe and FeSn, at 1.7 and 2.6 times the measured."}, "notes": ["BoltzTraP2 interpolated the bands from 126 irreducible k-points. The sums over the Fermi surface are at 300 K, without spin–orbit coupling. The plasma frequency is Drude's, unscreened. All electrons are taken to have one mean free path λ, which isn't calculated. Correlations that make electrons heavier are left out."], "structure": {"cell": {"a": 7.109, "c": 4.142}, "sites": [["Sr", "1a", 0, 0, 0], ["Y", "2c", "1/3", "2/3", 0], ["Si", "6k", 0.3376, 0, 0.5]], "relaxed_in": "r²SCAN", "starting_structure": "a guess, made by putting other elements into a known structure and scaling its cell"}, "values": {"plasma_frequency_eV": 5.28, "rms_fermi_velocity_1e5_m_per_s": 6.6, "resistivity_times_mean_free_path_1e-16_ohm_m2": 12.6, "lowest_plasma_frequency_eV": 4.0, "highest_plasma_frequency_eV": 5.82, "resistivity_times_mean_free_path_along_best_axis_1e-16_ohm_m2": 10.7, "resistivity_times_mean_free_path_along_worst_axis_1e-16_ohm_m2": 19.2}, "ground_state": {"method": "r²SCAN", "program": "dft", "energy_above_hull_meV_per_atom": 109, "magnetic_order": "none"}, "notes_on_the_results": {"notes": ["The plasma frequency is 5.82 eV in the ab plane and 4.00 along c, with a root mean square of 5.28. On their own k-mesh, these sums have 0.49 states per eV and atom at the Fermi level.", "The resistivity times λ is 10.7 × 10⁻¹⁶ Ω m² in the ab plane and 19.2 along c, with a harmonic mean of 12.6."]}, "run_times": {"this_property": ["r²SCAN single point with band energies (9 atoms, 360 k-points, bands at 48 k-points): 13 s on 4 vCPUs (AMD EPYC).", "r²SCAN single point with band energies, 2 runs (9 atoms, 360 k-points): 8 s (bands at 126 k-points) and 9 s (bands at 320 k-points) on 16 vCPUs (AMD EPYC).", "BoltzTraP2, band interpolation and Boltzmann transport, 2 runs (9 atoms, 4 bands): 7 s (48 irreducible k-points) and 9 s (126 irreducible k-points) on 4 vCPUs (AMD EPYC).", "Together these used 6.5 vCPU-minutes."]}}